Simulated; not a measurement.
{"formula": "FrGd2CuS4", "space_group": "Cmcm", "property": "altermagnetism and spin splitting", "method": {"name": "r²SCAN+rVV10", "program": "dft", "known_error": "Its classing of a given order agreed with a second analysis for all 137 antiferromagnets in our tests, so it is as sure as the calculated order and structure."}, "notes": ["The values leave out spin–orbit coupling.", "The remaining notes are on the crystal's structure and ground state.", "Nearly all the compounds of Fr from which the hull is built are copies of like elements' compounds, so a missing competing phase is likelier than usual.", "The gap in r²SCAN+rVV10 is typically 20 to 30% too narrow, by our tests.", "r²SCAN+rVV10 can choose the wrong magnetic order, or give one to a crystal that really has none."], "structure": {"cell": {"a": 4.027, "b": 14.223, "c": 13.885}, "sites": [["Fr", "4c", 0, 0.1037, 0.25], ["Gd", "8f", 0, 0.3658, 0.0599], ["Cu", "4c", 0, 0.8296, 0.25], ["S", "4a", 0, 0, 0], ["S", "4c", 0, 0.413, 0.25], ["S", "8f", 0, 0.2553, 0.6062]], "relaxed_in": "r²SCAN+rVV10", "starting_structure": "a guess, made by putting other elements into another crystal's structure, with its cell estimated from like compounds, by learned potentials and a fit to DFT's volumes"}, "values": {"is_altermagnet": false, "largest_spin_moment_within_a_sphere_μB": 6.96, "best_other_order_less_best_altermagnet_meV_per_magnetic_atom": -3.5}, "ground_state": {"method": "r²SCAN+rVV10", "program": "dft", "energy_above_hull_meV_per_atom": 0, "magnetic_order": "antiferromagnetic"}, "notes_on_the_results": {"notes": ["In the calculated order, spins are parallel out to 4.03 Å, and opposed in all of the Gd–Gd pairs at 4.16 Å and in all at 4.21 Å. The real crystal's pattern can be another.", "It isn't an altermagnet, since an inversion takes one spin's atoms to the other's, which makes the two spins' bands the same at every k-point. Of the orders that were searched, the best altermagnet lies 3.5 meV per Gd higher. That compares the best order of each sort on the structure and k-points of the search's rougher runs, and so leaves out what each gains by relaxing."]}}